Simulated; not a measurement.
{"material": "I-42d AgAlS₂(101) on F-43m GaAs(110)", "family": "junctions of semiconductors and insulators", "design": {"substrate": "GaAs", "film": "AgAlS2", "fit": 1}, "method": "One abrupt interface between two stoichiometric slabs in vacuum, at 0 K, with the film strained to the substrate. Indices are on the axes of each space group's standard setting. Each crystal was relaxed beforehand in r²SCAN+rVV10 in VASP. The learned potential PET-MAD ranked its faces and endings, and with D3 chose the arrangement, and but for magnetic metals and some other magnets set the film's thinning and inner displacements and each slab's far face, which DFT holds as they are. r²SCAN+rVV10 in our DFT code (PAW, 480 eV, dipole correction) relaxed up to 6 Å on each side of the interface, and the same atoms of each slab alone, for up to three pairs of endings. The values are those of the pair with the highest work of separation less the cost of its two cuts, which is the potential's less what the bare slabs gain in DFT. Band edges are those of the unstrained bulk crystals in HSE06, plus any spin–orbit shift from r²SCAN in VASP, lined up by the atoms' potentials in each slab's middle, and followed to the interface along any field there.", "check_against_measurements": {"summary": "The valence offsets were compared with published measurements on 103 pairs, whatever face was measured, and the conduction offsets on 40, many of them derived from measured gaps. They were 0.91 and 0.93 eV off (root mean square). Half of the valence offsets were within 0.38 eV, but 19 missed by over 1 eV, and the worst by 3.9 eV. Sorted afterwards, those with a face that is said to be made neutral by a partly filled plane, or with a warning of a field, did no better than predicting no change, and those with a gap of over 6 eV were about 1.2 eV off. The work and the dipole are unchecked. About a fifth of the library was added after this comparison: most of its magnets, ordered alloys and semimetals, every crystal of over 24 atoms, and those with Pr, Nd or a noble gas.", "properties": {"valence offset": {"bar": "missed, with a mean error in a change of 0.92 eV, against a bar of 0.35 and 1.76 for predicting no change", "least_change_taken_as_resolved": "0.95 eV"}, "conduction offset": {"bar": "missed, with a mean error in a change of 0.70 eV, against a bar of 0.35 and 1.42 for predicting no change", "least_change_taken_as_resolved": "0.95 eV"}}}, "known_limit": "Our DFT code often warns that a k-mesh, which is shifted off Γ, lacks the crystal's symmetry. For 107 bulk crystals with that warning, the HSE06 gaps were within 0.1 eV of VASP's. Its effect on the slabs is untested.", "warnings": ["Nothing tests how far the two crystals would react in time, or whether this interface could be grown. Other faces, endings or oxygen contents can give very different values."], "substrate": {"formula": "GaAs", "space_group": "F-43m", "lattice_lengths_A": [5.65, 5.65, 5.65], "face": "(110)", "cells_in_the_ending": 1, "outer_planes_before_relaxing": "GaAs, GaAs at 2.0 Å", "on_the_relaxed_bare_face": "each element's outermost atom lies at a depth of 0.0 Å for As and 0.7 Å for Ga", "hse06_gap_eV": 1.31, "r2scan_rvv10_gap_without_spin_orbit_coupling_eV": 1.02, "spin_orbit_coupling_included": true, "bare_ionisation_energy_eV": 5.17, "bare_electron_affinity_eV": 3.87}, "film": {"formula": "AgAlS2", "space_group": "I-42d", "lattice_lengths_A": [5.707, 5.707, 10.278], "face": "(101)", "cells_in_the_ending": 1, "outer_planes_before_relaxing": "S, Al at 0.4 Å, S at 1.0 Å, Al at 1.7 Å", "on_the_relaxed_bare_face": "each element's outermost atom lies at a depth of 0.0 Å for S, 1.0 Å for Al and 2.8 Å for Ag", "note": "The lattice lengths are the unstrained crystal's, and the bare levels the strained film's.", "hse06_gap_eV": 3.19, "r2scan_rvv10_gap_without_spin_orbit_coupling_eV": 2.51, "spin_orbit_coupling_included": true, "bare_ionisation_energy_eV": 7.0, "bare_electron_affinity_eV": 3.81}, "fit": "2 cells of AgAlS₂(101) on 3 of GaAs(110), with [010] along [001], in 67.7 Å² and 136 atoms; the film is strained by +1.9% and −1.0% in the plane and −0.2% along its normal", "values": {"valence_offset_eV": -1.43, "conduction_offset_eV": 0.46, "work_of_separation_J_per_m2": 0.57, "shortest_distance_across_A": 2.31, "interface_dipole_eV": 0.4, "alignment": "straddling (type I), with the lower conduction edge in GaAs and the higher valence edge in GaAs"}, "standard_errors": {}, "definitions": {"valence_offset_eV": "The film's valence edge less the substrate's.", "conduction_offset_eV": "The film's conduction edge less the substrate's.", "work_of_separation_J_per_m2": "The energy to part the interface into two relaxed slabs, with the film still strained.", "shortest_distance_across_A": "The shortest distance between an atom of the substrate and one of the film.", "interface_dipole_eV": "How far joining raises the film's levels against the substrate's, from where a common vacuum level puts them."}, "search": ["the learned potential PET-MAD, with D3's dispersion, relaxed 32 placings of 2 pairs of endings, and has a work of separation of 0.49 J/m² for this one", "GaAs ends, before relaxing and in one cell of its face, in GaAs, GaAs at 2.0 Å", "AgAlS₂ ends, before relaxing and in one cell of its face, in S, Al at 0.4 Å, S at 1.0 Å, Al at 1.7 Å"], "other_endings": ["in the same DFT with AgAlS₂ ending in Ag, S at 0.6 Å, Ag at 1.2 Å, S at 2.1 Å, which ranks 0.09 J/m² behind: valence offset −0.96 eV, conduction offset +0.92 eV, dipole +0.51 eV and work of separation 0.47 J/m², with a bare ionisation energy of 6.65 eV for AgAlS₂ and S–Ga nearest across (its joined cell's furthest atom, of Ag, moved 1.23 Å; less sure, for a rearranged joined cell)"], "bonding": "shortest distance across 2.31 Å (S–As, the film's atom first); contacts within 1.17 times their covalent radii and 0.7 Å of both atoms' shortest: S–As 1.5 per nm² at 2.31 Å, S–Ga 3.0 per nm² at 2.41–2.61 Å, Al–As 1.5 per nm² at 2.44 Å, Al–Ga 1.5 per nm² at 2.51 Å", "structure": {"cell_A": [[0.0, 5.65, 0.0], [-11.985, 0.0, 0.0], [0.0, 0.0, 56.0]], "symbols": "Ga As Ga As Ga As Ga As Ga As Ga As Ga As Ga As Ga As Ga As Ga As Ga As Ga As Ga As Ga As Ga As Ga As Ga As Ga As Ga As Ga As Ga As Ga As Ga As Ga As Ga As Ga As Ga As Ga As Ga As Ga As Ga As Ga As Ga As Ga As Ga As Ag S Ag S Al S Al S Ag S Ag S Al S Al S Ag S Ag S Al S Al S Ag S Ag S Al S Al S Ag S Ag S Al S Al S Ag S Ag S Al S Al S Ag S Ag S Al S Al S Ag S Ag S Al S Al S", "substrate_atoms": 72, "positions_from_the_learned_potential_A": [[-6.0, 2.42, 7.3], [-8.0, 1.23, 6.63], [-7.99, 0.01, 8.79], [-6.0, 4.25, 8.89], [-5.99, 2.81, 10.88], [-7.99, 1.39, 10.85], [-7.99, 0.0, 12.87], [-5.99, 4.24, 12.87], [-5.99, 2.82, 14.86], [-7.99, 1.41, 14.86], [-7.99, 0.0, 16.86], [-5.99, 4.24, 16.86], [-5.99, 2.82, 18.86], [-7.99, 1.41, 18.86], [-7.99, 0.0, 20.86], [-5.99, 4.24, 20.86], [-5.99, 2.82, 22.85], [-7.99, 1.41, 22.85], [-7.99, 0.01, 24.84], [-5.99, 4.24, 24.87], [-6.06, 2.82, 26.86], [-8.01, 1.39, 26.84], [-8.32, 0.21, 28.98], [-6.18, 4.4, 28.81], [-2.0, 2.42, 7.3], [-4.0, 1.23, 6.63], [-4.0, 0.01, 8.79], [-2.0, 4.25, 8.89], [-2.0, 2.81, 10.88], [-4.0, 1.39, 10.85], [-3.99, 0.0, 12.87], [-2.0, 4.24, 12.87], [-2.0, 2.82, 14.86], [-3.99, 1.41, 14.86], [-3.99, 0.0, 16.86], [-2.0, 4.24, 16.86], [-2.0, 2.82, 18.86], [-3.99, 1.41, 18.86], [-3.99, 0.0, 20.86], [-2.0, 4.24, 20.86], [-2.0, 2.82, 22.85], [-3.99, 1.41, 22.85], [-4.0, 0.01, 24.89], [-2.01, 4.23, 24.88], [-1.98, 2.71, 26.83], [-4.04, 1.42, 26.96], [-3.95, 5.44, 28.8], [-1.94, 4.12, 28.81], [-9.99, 2.42, 7.3], [-0.01, 1.23, 6.63], [-0.0, 0.01, 8.79], [-9.99, 4.25, 8.89], [-9.99, 2.81, 10.88], [-0.0, 1.39, 10.85], [-11.98, 0.0, 12.87], [-9.99, 4.24, 12.87], [-9.99, 2.82, 14.86], [0.0, 1.41, 14.86], [0.0, 0.0, 16.86], [-9.99, 4.24, 16.86], [-9.99, 2.82, 18.86], [-11.98, 1.41, 18.86], [-11.98, 0.0, 20.86], [-9.99, 4.24, 20.86], [-9.99, 2.82, 22.85], [0.0, 1.41, 22.85], [-0.0, 0.0, 24.84], [-9.98, 4.27, 24.78], [-9.92, 2.94, 26.79], [-11.9, 1.45, 26.79], [-11.84, 5.46, 28.57], [-9.96, 4.05, 28.9], [-8.75, 4.83, 48.89], [-7.33, 0.98, 49.37], [-5.99, 4.96, 48.11], [-9.68, 3.1, 47.58], [-7.83, 1.75, 47.35], [-6.03, 2.96, 46.63], [-4.17, 1.82, 45.99], [-8.45, 0.41, 45.6], [-6.5, 4.64, 44.77], [-4.66, 0.65, 44.13], [-8.79, 1.84, 43.51], [-6.82, 3.23, 42.67], [-5.1, 1.83, 42.26], [-9.25, 0.16, 41.64], [-7.41, 4.65, 41.02], [-5.68, 0.4, 40.62], [-9.69, 1.85, 39.78], [-7.83, 3.47, 39.15], [-5.97, 1.84, 38.53], [-9.99, 0.41, 37.69], [-8.27, 4.65, 37.29], [-6.43, 0.16, 36.66], [-4.58, 4.65, 36.05], [-8.85, 3.23, 35.65], [-6.86, 1.87, 34.84], [-4.97, 3.47, 34.13], [-9.06, 4.84, 33.66], [-7.09, 0.45, 32.71], [-5.49, 4.62, 32.27], [-9.49, 2.97, 32.01], [-7.98, 1.67, 30.98], [-6.02, 3.04, 30.66], [-2.76, 2.01, 48.89], [-1.34, 3.81, 49.37], [-0.0, 2.13, 48.11], [-3.69, 0.28, 47.58], [-1.84, 4.57, 47.35], [-0.04, 0.13, 46.63], [-10.17, 4.65, 45.99], [-2.46, 3.24, 45.6], [-0.51, 1.82, 44.77], [-10.65, 3.47, 44.13], [-2.8, 4.66, 43.51], [-0.83, 0.41, 42.67], [-11.09, 4.65, 42.26], [-3.26, 2.98, 41.64], [-1.42, 1.83, 41.02], [-11.67, 3.23, 40.62], [-3.7, 4.67, 39.78], [-1.83, 0.65, 39.15], [-11.96, 4.66, 38.53], [-4.0, 3.23, 37.69], [-2.28, 1.83, 37.29], [-0.44, 2.98, 36.66], [-10.58, 1.83, 36.05], [-2.94, 0.48, 35.58], [-0.95, 4.75, 34.95], [-11.07, 0.62, 34.22], [-3.21, 1.76, 33.33], [-1.21, 3.29, 32.86], [-11.39, 1.94, 32.42], [-3.73, 0.13, 31.39], [-1.71, 4.66, 31.17], [-0.29, 0.72, 30.75]], "relaxed_positions_A": [[-6.0, 2.42, 7.3], [-8.0, 1.23, 6.63], [-7.99, 0.01, 8.79], [-6.0, 4.25, 8.89], [-5.99, 2.81, 10.88], [-7.99, 1.39, 10.85], [-7.99, 0.0, 12.87], [-5.99, 4.24, 12.87], [-5.99, 2.82, 14.86], [-7.99, 1.41, 14.86], [-7.99, 0.0, 16.86], [-5.99, 4.24, 16.86], [-5.99, 2.82, 18.86], [-7.99, 1.41, 18.86], [-7.99, 0.0, 20.86], [-5.99, 4.24, 20.86], [-5.99, 2.82, 22.85], [-7.99, 1.41, 22.85], [-7.98, 0.01, 24.84], [-5.99, 4.23, 24.87], [-6.06, 2.81, 26.87], [-8.02, 1.39, 26.84], [-8.32, 0.2, 28.99], [-6.18, 4.41, 28.8], [-2.0, 2.42, 7.3], [-4.0, 1.23, 6.63], [-4.0, 0.01, 8.79], [-2.0, 4.25, 8.89], [-2.0, 2.81, 10.88], [-4.0, 1.39, 10.85], [-3.99, 0.0, 12.87], [-2.0, 4.24, 12.87], [-2.0, 2.82, 14.86], [-3.99, 1.41, 14.86], [-3.99, 0.0, 16.86], [-2.0, 4.24, 16.86], [-2.0, 2.82, 18.86], [-3.99, 1.41, 18.86], [-3.99, 0.0, 20.86], [-2.0, 4.24, 20.86], [-2.0, 2.82, 22.85], [-3.99, 1.41, 22.85], [-4.01, 0.0, 24.88], [-2.01, 4.23, 24.88], [-1.98, 2.7, 26.82], [-4.04, 1.41, 26.95], [-3.94, 5.44, 28.8], [-1.93, 4.11, 28.81], [-9.99, 2.42, 7.3], [-0.01, 1.23, 6.63], [-0.0, 0.01, 8.79], [-9.99, 4.25, 8.89], [-9.99, 2.81, 10.88], [-0.0, 1.39, 10.85], [-11.98, 0.0, 12.87], [-9.99, 4.24, 12.87], [-9.99, 2.82, 14.86], [0.0, 1.41, 14.86], [0.0, 0.0, 16.86], [-9.99, 4.24, 16.86], [-9.99, 2.82, 18.86], [-11.98, 1.41, 18.86], [-11.98, 0.0, 20.86], [-9.99, 4.24, 20.86], [-9.99, 2.82, 22.85], [0.0, 1.41, 22.85], [0.0, -0.01, 24.84], [-9.98, 4.26, 24.79], [-9.92, 2.94, 26.81], [-11.9, 1.45, 26.79], [-11.84, 5.46, 28.56], [-9.96, 4.04, 28.93], [-8.76, 4.84, 48.89], [-7.34, 0.99, 49.37], [-6.0, 4.96, 48.12], [-9.68, 3.11, 47.59], [-7.84, 1.76, 47.36], [-6.03, 2.97, 46.63], [-4.18, 1.83, 45.99], [-8.46, 0.42, 45.6], [-6.5, 4.65, 44.78], [-4.66, 0.65, 44.14], [-8.8, 1.85, 43.51], [-6.83, 3.24, 42.68], [-5.11, 1.84, 42.27], [-9.26, 0.17, 41.65], [-7.41, 4.66, 41.03], [-5.69, 0.41, 40.63], [-9.7, 1.86, 39.78], [-7.83, 3.48, 39.16], [-5.97, 1.85, 38.53], [-10.0, 0.42, 37.7], [-8.28, 4.66, 37.29], [-6.43, 0.17, 36.67], [-4.59, 4.66, 36.05], [-8.86, 3.24, 35.66], [-6.87, 1.9, 34.83], [-4.96, 3.48, 34.13], [-9.06, 4.87, 33.65], [-7.09, 0.45, 32.72], [-5.49, 4.62, 32.26], [-9.49, 2.97, 32.02], [-7.97, 1.68, 30.99], [-6.01, 3.04, 30.65], [-2.77, 2.02, 48.89], [-1.34, 3.82, 49.37], [-0.01, 2.14, 48.12], [-3.69, 0.29, 47.59], [-1.85, 4.58, 47.36], [-0.04, 0.14, 46.63], [-10.17, 4.66, 45.99], [-2.46, 3.24, 45.6], [-0.51, 1.83, 44.78], [-10.66, 3.48, 44.14], [-2.8, 4.67, 43.51], [-0.84, 0.42, 42.68], [-11.1, 4.66, 42.27], [-3.27, 2.99, 41.65], [-1.42, 1.84, 41.03], [-11.68, 3.24, 40.63], [-3.71, 4.68, 39.78], [-1.84, 0.65, 39.16], [-11.96, 4.67, 38.53], [-4.01, 3.24, 37.7], [-2.28, 1.84, 37.29], [-0.44, 2.99, 36.67], [-10.58, 1.84, 36.05], [-2.95, 0.49, 35.59], [-0.97, 4.75, 34.93], [-11.07, 0.63, 34.23], [-3.21, 1.74, 33.33], [-1.22, 3.29, 32.86], [-11.39, 1.94, 32.42], [-3.73, 0.14, 31.38], [-1.71, 4.66, 31.18], [-0.28, 0.71, 30.75]], "largest_force_eV_per_A": 0.016}, "run_times": ["structure search with the learned potential PET-MAD and D3 (136 atoms): 182 s on 16 vCPUs (AMD EPYC).", "r²SCAN+rVV10 potentials and edges of a bulk crystal in our DFT code, 2 runs (2 to 8 atoms): 5 to 9 s each on 16 vCPUs (AMD EPYC, Intel Xeon).", "HSE06 band edges of a bulk crystal in our DFT code, 2 runs (2 to 8 atoms): 9 to 11 s each on 16 vCPUs (AMD EPYC, Intel Xeon).", "r²SCAN+rVV10 relaxation of a slab in our DFT code, 5 runs (64 to 136 atoms): 46 to 349 s each on 16 vCPUs (AMD EPYC, Intel Xeon).", "r²SCAN+rVV10 single point of a slab in our DFT code, 5 runs (64 to 136 atoms): 23 to 194 s each on 16 vCPUs (AMD EPYC)."]}